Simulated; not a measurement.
{"material": "P4₂/mnm MgF₂(110) on 4H SiC(10-10)", "family": "junctions of semiconductors and insulators", "design": {"substrate": "SiC 4H", "film": "MgF2", "fit": 1}, "method": "One abrupt interface between two stoichiometric slabs in vacuum, at 0 K, with the film strained to the substrate. Indices are on the axes of each space group's standard setting. Each crystal was relaxed beforehand in r²SCAN+rVV10 in VASP. The learned potential PET-MAD ranked its faces and endings, and with D3 chose the arrangement, and but for magnetic metals and some other magnets set the film's thinning and inner displacements and each slab's far face, which DFT holds as they are. r²SCAN+rVV10 in our DFT code (PAW, 480 eV, dipole correction) relaxed up to 6 Å on each side of the interface, and the same atoms of each slab alone, for up to three pairs of endings. The values are those of the pair with the highest work of separation less the cost of its two cuts, which is the potential's less what the bare slabs gain in DFT. Band edges are those of the unstrained bulk crystals in HSE06, plus any spin–orbit shift from r²SCAN in VASP, lined up by the atoms' potentials in each slab's middle, and followed to the interface along any field there.", "check_against_measurements": {"summary": "The valence offsets were compared with published measurements on 103 pairs, whatever face was measured, and the conduction offsets on 40, many of them derived from measured gaps. They were 0.91 and 0.93 eV off (root mean square). Half of the valence offsets were within 0.38 eV, but 19 missed by over 1 eV, and the worst by 3.9 eV. Sorted afterwards, those with a face that is said to be made neutral by a partly filled plane, or with a warning of a field, did no better than predicting no change, and those with a gap of over 6 eV were about 1.2 eV off. The work and the dipole are unchecked. About a fifth of the library was added after this comparison: most of its magnets, ordered alloys and semimetals, every crystal of over 24 atoms, and those with Pr, Nd or a noble gas.", "properties": {"valence offset": {"bar": "missed, with a mean error in a change of 0.92 eV, against a bar of 0.35 and 1.76 for predicting no change", "least_change_taken_as_resolved": "0.95 eV"}, "conduction offset": {"bar": "missed, with a mean error in a change of 0.70 eV, against a bar of 0.35 and 1.42 for predicting no change", "least_change_taken_as_resolved": "0.95 eV"}}}, "warnings": ["Nothing tests how far the two crystals would react in time, or whether this interface could be grown. Other faces, endings or oxygen contents can give very different values."], "caution": "Some of these results are doubtful; see the notes after them.", "substrate": {"formula": "SiC", "space_group": "P6_3mc (4H)", "lattice_lengths_A": [3.074, 3.074, 10.063], "face": "(10-10)", "cells_in_the_ending": 1, "outer_planes_before_relaxing": "SiC, Si₂C₂ at 0.9 Å, SiC at 1.8 Å, SiC at 2.7 Å", "on_the_relaxed_bare_face": "each element's outermost atom lies at a depth of 0.0 Å for C and 0.1 Å for Si", "hse06_gap_eV": 3.14, "r2scan_rvv10_gap_without_spin_orbit_coupling_eV": 2.57, "spin_orbit_coupling_included": false, "bare_ionisation_energy_eV": 6.39, "bare_electron_affinity_eV": 3.25}, "film": {"formula": "MgF2", "space_group": "P4_2/mnm", "lattice_lengths_A": [4.586, 4.586, 3.027], "face": "(110)", "cells_in_the_ending": 1, "outer_planes_before_relaxing": "F, Mg₂F₂ at 1.3 Å, F at 2.6 Å", "on_the_relaxed_bare_face": "each element's outermost atom lies at a depth of 0.0 Å for F and 1.1 Å for Mg", "note": "The lattice lengths are the unstrained crystal's, and the bare levels the strained film's.", "hse06_gap_eV": 9.63, "r2scan_rvv10_gap_without_spin_orbit_coupling_eV": 8.14, "spin_orbit_coupling_included": false, "bare_ionisation_energy_eV": 11.21, "bare_electron_affinity_eV": 1.58}, "fit": "3 cells of MgF₂(110) on 2 of SiC(10-10), with [001] along [1-210], in 61.9 Å² and 220 atoms; the film is strained by +3.4% and +1.6% in the plane and −0.6% along its normal", "values": {"valence_offset_eV": -5.57, "conduction_offset_eV": 0.92, "work_of_separation_J_per_m2": 0.71, "shortest_distance_across_A": 1.72, "interface_dipole_eV": -0.76, "alignment": "straddling (type I), with the lower conduction edge in SiC and the higher valence edge in SiC"}, "standard_errors": {}, "definitions": {"valence_offset_eV": "The film's valence edge less the substrate's.", "conduction_offset_eV": "The film's conduction edge less the substrate's.", "work_of_separation_J_per_m2": "The energy to part the interface into two relaxed slabs, with the film still strained.", "shortest_distance_across_A": "The shortest distance between an atom of the substrate and one of the film.", "interface_dipole_eV": "How far joining raises the film's levels against the substrate's, from where a common vacuum level puts them."}, "search": ["the learned potential PET-MAD, with D3's dispersion, relaxed 32 placings, and has a work of separation of 0.88 J/m² for this one", "SiC ends, before relaxing and in one cell of its face, in SiC, Si₂C₂ at 0.9 Å, SiC at 1.8 Å, SiC at 2.7 Å", "MgF₂ ends, before relaxing and in one cell of its face, in F, Mg₂F₂ at 1.3 Å, F at 2.6 Å"], "other_endings": [], "bonding": "shortest distance across 1.72 Å (F–Si, the film's atom first); contacts within 1.17 times their covalent radii and 0.7 Å of both atoms' shortest: F–Si 3.2 per nm² at 1.72–1.79 Å, Mg–C 1.6 per nm² at 2.34 Å, Mg–Si 1.6 per nm² at 2.94 Å", "structure": {"cell_A": [[3.074, 0.0, 0.0], [0.0, 20.126, 0.0], [0.0, 0.0, 51.2]], "symbols": "Si C Si Si C C Si C Si C Si Si C C Si C Si C Si Si C C Si C Si C Si Si C C Si C Si C Si Si C C Si C Si C Si Si C C Si C Si C Si Si C C Si C Si C Si Si C C Si C Si C Si Si C C Si C Si C Si Si C C Si C Si C Si Si C C Si C Si C Si Si C C Si C Si C Si Si C C Si C Si C Si Si C C Si C F Mg Mg F F F F Mg Mg F F F F Mg Mg F F F F Mg Mg F F F F Mg Mg F F F F Mg Mg F F F F Mg Mg F F F F Mg Mg F F F F Mg Mg F F F F Mg Mg F F F F Mg Mg F F F F Mg Mg F F F F Mg Mg F F F F Mg Mg F F F F Mg Mg F F F F Mg Mg F F F F Mg Mg F F F F Mg Mg F F F", "substrate_atoms": 112, "positions_from_the_learned_potential_A": [[1.54, 2.4, 6.8], [1.54, 0.69, 6.74], [3.07, 20.05, 7.35], [3.07, 5.07, 7.65], [3.07, 8.19, 7.59], [3.07, 3.26, 7.36], [1.54, 7.62, 8.32], [1.54, 5.69, 8.39], [0.0, 2.47, 9.3], [3.07, 0.63, 9.27], [1.54, 0.0, 10.14], [1.54, 5.05, 10.2], [1.54, 8.18, 10.17], [1.54, 3.17, 10.12], [3.07, 7.58, 11.04], [3.07, 5.66, 11.04], [1.54, 2.52, 11.93], [1.54, 0.62, 11.93], [3.07, 0.0, 12.82], [3.07, 5.03, 12.82], [3.07, 8.18, 12.82], [3.07, 3.15, 12.82], [1.54, 7.55, 13.71], [1.54, 5.66, 13.71], [0.0, 2.52, 14.59], [0.0, 0.62, 14.59], [1.54, 0.0, 15.48], [1.54, 5.03, 15.48], [1.54, 8.18, 15.48], [1.54, 3.15, 15.48], [3.07, 7.55, 16.37], [3.07, 5.66, 16.37], [1.54, 2.52, 17.26], [1.54, 0.62, 17.26], [3.07, 0.0, 18.14], [3.07, 5.03, 18.14], [3.07, 8.18, 18.14], [3.07, 3.15, 18.14], [1.54, 7.55, 19.03], [1.54, 5.66, 19.03], [0.0, 2.54, 19.92], [0.0, 0.64, 19.92], [1.54, 0.03, 20.78], [1.54, 5.04, 20.83], [1.54, 8.19, 20.82], [1.54, 3.15, 20.78], [0.0, 7.51, 21.68], [0.0, 5.66, 21.71], [1.54, 2.59, 22.63], [1.54, 0.67, 22.57], [0.0, 0.08, 23.36], [3.07, 4.95, 23.58], [3.07, 8.15, 23.52], [0.0, 3.16, 23.35], [1.54, 7.35, 24.21], [1.54, 5.58, 24.41], [1.54, 12.46, 6.8], [1.54, 10.76, 6.74], [3.07, 9.98, 7.35], [3.07, 15.13, 7.65], [3.07, 18.26, 7.59], [3.07, 13.32, 7.36], [1.54, 17.68, 8.32], [1.54, 15.75, 8.39], [0.0, 12.53, 9.3], [3.07, 10.69, 9.27], [1.54, 10.06, 10.14], [1.54, 15.11, 10.2], [1.54, 18.24, 10.17], [1.54, 13.23, 10.12], [3.07, 17.64, 11.04], [3.07, 15.73, 11.04], [1.54, 12.58, 11.93], [1.54, 10.69, 11.93], [3.07, 10.06, 12.82], [3.07, 15.1, 12.82], [3.07, 18.24, 12.82], [3.07, 13.21, 12.82], [1.54, 17.61, 13.71], [1.54, 15.72, 13.71], [0.0, 12.58, 14.59], [0.0, 10.69, 14.59], [1.54, 10.06, 15.48], [1.54, 15.1, 15.48], [1.54, 18.24, 15.48], [1.54, 13.21, 15.48], [3.07, 17.61, 16.37], [3.07, 15.72, 16.37], [1.54, 12.58, 17.26], [1.54, 10.69, 17.26], [3.07, 10.06, 18.14], [3.07, 15.1, 18.14], [3.07, 18.24, 18.14], [3.07, 13.21, 18.14], [1.54, 17.61, 19.03], [1.54, 15.72, 19.03], [3.07, 12.59, 19.93], [0.0, 10.68, 19.92], [1.54, 10.07, 20.8], [1.54, 15.09, 20.81], [1.54, 18.27, 20.81], [1.54, 13.2, 20.79], [0.0, 17.6, 21.66], [3.07, 15.73, 21.66], [1.54, 12.59, 22.64], [1.54, 10.67, 22.59], [0.0, 10.07, 23.46], [0.0, 15.04, 23.51], [0.0, 18.37, 23.47], [0.0, 13.24, 23.32], [1.54, 17.6, 24.13], [1.54, 15.87, 24.04], [1.54, 17.83, 44.46], [1.54, 14.48, 43.09], [0.0, 17.83, 43.33], [0.01, 15.73, 43.29], [0.01, 13.23, 43.29], [1.54, 17.83, 41.94], [1.54, 14.48, 41.18], [1.54, 17.83, 39.97], [0.01, 14.48, 39.9], [0.01, 12.45, 39.94], [0.01, 16.51, 39.94], [1.54, 14.48, 38.66], [1.54, 17.83, 37.96], [1.54, 14.48, 36.7], [0.01, 17.83, 36.7], [0.0, 15.8, 36.7], [0.01, 13.16, 36.69], [1.54, 17.83, 35.43], [1.54, 14.48, 34.74], [1.54, 17.83, 33.47], [0.01, 14.48, 33.47], [0.0, 12.44, 33.48], [0.01, 16.51, 33.47], [1.54, 14.48, 32.21], [1.54, 17.83, 31.51], [1.54, 14.47, 30.28], [0.01, 17.8, 30.27], [0.0, 15.8, 30.27], [0.01, 13.14, 30.27], [1.54, 17.87, 29.0], [1.54, 14.44, 28.37], [1.54, 17.73, 27.07], [0.01, 14.39, 27.04], [0.01, 12.31, 27.03], [0.01, 16.5, 27.1], [1.54, 14.21, 25.95], [1.54, 11.13, 44.46], [1.54, 7.77, 43.09], [0.0, 11.12, 43.33], [0.01, 9.02, 43.29], [0.01, 6.52, 43.29], [1.54, 11.12, 41.94], [1.54, 7.77, 41.18], [1.54, 11.12, 39.97], [0.01, 7.77, 39.9], [0.01, 5.74, 39.94], [0.01, 9.8, 39.94], [1.54, 7.77, 38.66], [1.54, 11.12, 37.96], [1.54, 7.77, 36.7], [0.01, 11.12, 36.7], [0.0, 9.09, 36.7], [0.01, 6.45, 36.69], [1.54, 11.12, 35.43], [1.54, 7.77, 34.74], [1.54, 11.12, 33.47], [0.01, 7.77, 33.47], [0.0, 5.74, 33.48], [0.01, 9.8, 33.47], [1.54, 7.77, 32.21], [1.54, 11.12, 31.51], [1.54, 7.78, 30.31], [0.01, 11.13, 30.28], [0.0, 9.08, 30.27], [0.01, 6.46, 30.2], [1.54, 11.06, 28.99], [1.54, 7.85, 28.35], [1.54, 11.14, 27.07], [0.0, 7.83, 27.21], [0.0, 5.87, 27.04], [0.01, 9.8, 26.99], [1.54, 7.97, 25.85], [1.54, 4.42, 44.46], [1.54, 1.06, 43.09], [0.0, 4.41, 43.33], [0.01, 2.31, 43.29], [0.01, 19.94, 43.29], [1.54, 4.41, 41.94], [1.54, 1.06, 41.18], [1.54, 4.42, 39.97], [0.01, 1.06, 39.9], [0.01, 19.16, 39.94], [0.01, 3.09, 39.94], [1.54, 1.06, 38.66], [1.54, 4.42, 37.96], [1.54, 1.06, 36.7], [0.01, 4.41, 36.7], [0.0, 2.38, 36.7], [0.01, 19.86, 36.69], [1.54, 4.41, 35.43], [1.54, 1.06, 34.74], [1.54, 4.41, 33.47], [0.01, 1.06, 33.47], [0.0, 19.15, 33.48], [0.01, 3.09, 33.47], [1.54, 1.06, 32.21], [1.54, 4.42, 31.51], [1.54, 1.06, 30.22], [0.0, 4.43, 30.15], [0.01, 2.36, 30.12], [0.01, 19.9, 30.14], [1.54, 4.4, 28.83], [1.54, 1.13, 27.99], [1.54, 4.61, 26.62], [0.01, 1.12, 26.88], [0.01, 19.14, 26.95], [0.01, 3.15, 26.63], [3.07, 0.62, 24.97]], "relaxed_positions_A": [[1.54, 2.4, 6.8], [1.54, 0.69, 6.74], [3.07, 20.05, 7.35], [3.07, 5.07, 7.65], [3.07, 8.19, 7.59], [3.07, 3.26, 7.36], [1.54, 7.62, 8.32], [1.54, 5.69, 8.39], [0.0, 2.47, 9.3], [3.07, 0.63, 9.27], [1.54, 0.0, 10.14], [1.54, 5.05, 10.2], [1.54, 8.18, 10.17], [1.54, 3.17, 10.12], [3.07, 7.58, 11.04], [3.07, 5.66, 11.04], [1.54, 2.52, 11.93], [1.54, 0.62, 11.93], [3.07, 0.0, 12.82], [3.07, 5.03, 12.82], [3.07, 8.18, 12.82], [3.07, 3.15, 12.82], [1.54, 7.55, 13.71], [1.54, 5.66, 13.71], [0.0, 2.52, 14.59], [0.0, 0.62, 14.59], [1.54, 0.0, 15.48], [1.54, 5.03, 15.48], [1.54, 8.18, 15.48], [1.54, 3.15, 15.48], [3.07, 7.55, 16.37], [3.07, 5.66, 16.37], [1.54, 2.52, 17.26], [1.54, 0.62, 17.26], [3.07, 0.0, 18.14], [3.07, 5.03, 18.14], [3.07, 8.18, 18.14], [3.07, 3.15, 18.14], [1.54, 7.55, 19.03], [1.54, 5.66, 19.03], [0.0, 2.54, 19.93], [-0.0, 0.64, 19.92], [1.54, 0.03, 20.8], [1.54, 5.03, 20.83], [1.54, 8.18, 20.82], [1.54, 3.15, 20.8], [0.0, 7.51, 21.67], [0.0, 5.66, 21.73], [1.54, 2.59, 22.65], [1.54, 0.67, 22.6], [-0.0, 0.08, 23.39], [3.07, 4.94, 23.59], [3.07, 8.19, 23.54], [-0.0, 3.15, 23.43], [1.54, 7.37, 24.23], [1.54, 5.6, 24.43], [1.54, 12.46, 6.8], [1.54, 10.76, 6.74], [3.07, 9.98, 7.35], [3.07, 15.13, 7.65], [3.07, 18.26, 7.59], [3.07, 13.32, 7.36], [1.54, 17.68, 8.32], [1.54, 15.75, 8.39], [0.0, 12.53, 9.3], [3.07, 10.69, 9.27], [1.54, 10.06, 10.14], [1.54, 15.11, 10.2], [1.54, 18.24, 10.17], [1.54, 13.23, 10.12], [3.07, 17.64, 11.04], [3.07, 15.73, 11.04], [1.54, 12.58, 11.93], [1.54, 10.69, 11.93], [3.07, 10.06, 12.82], [3.07, 15.1, 12.82], [3.07, 18.24, 12.82], [3.07, 13.21, 12.82], [1.54, 17.61, 13.71], [1.54, 15.72, 13.71], [0.0, 12.58, 14.59], [0.0, 10.69, 14.59], [1.54, 10.06, 15.48], [1.54, 15.1, 15.48], [1.54, 18.24, 15.48], [1.54, 13.21, 15.48], [3.07, 17.61, 16.37], [3.07, 15.72, 16.37], [1.54, 12.58, 17.26], [1.54, 10.69, 17.26], [3.07, 10.06, 18.14], [3.07, 15.1, 18.14], [3.07, 18.24, 18.14], [3.07, 13.21, 18.14], [1.54, 17.61, 19.03], [1.54, 15.72, 19.03], [3.07, 12.59, 19.92], [0.0, 10.69, 19.92], [1.54, 10.05, 20.77], [1.54, 15.08, 20.81], [1.54, 18.26, 20.81], [1.54, 13.2, 20.8], [0.0, 17.61, 21.68], [3.07, 15.72, 21.68], [1.54, 12.59, 22.64], [1.54, 10.69, 22.57], [0.0, 10.05, 23.35], [-0.0, 15.0, 23.5], [-0.0, 18.36, 23.48], [0.0, 13.16, 23.42], [1.54, 17.6, 24.19], [1.54, 15.86, 24.03], [1.54, 17.9, 44.51], [1.54, 14.54, 43.15], [0.0, 17.9, 43.38], [0.0, 15.79, 43.35], [0.0, 13.29, 43.35], [1.54, 17.89, 41.99], [1.54, 14.55, 41.24], [1.54, 17.9, 40.02], [0.0, 14.54, 39.95], [0.0, 12.52, 39.99], [0.0, 16.57, 39.99], [1.54, 14.54, 38.71], [1.54, 17.9, 38.02], [1.54, 14.54, 36.75], [0.0, 17.9, 36.75], [0.0, 15.86, 36.76], [0.0, 13.22, 36.75], [1.54, 17.89, 35.49], [1.54, 14.54, 34.79], [1.54, 17.9, 33.53], [0.0, 14.54, 33.53], [0.0, 12.51, 33.53], [0.0, 16.58, 33.52], [1.54, 14.54, 32.26], [1.54, 17.9, 31.57], [1.54, 14.54, 30.34], [0.0, 17.88, 30.31], [0.0, 15.87, 30.36], [0.0, 13.21, 30.35], [1.54, 17.93, 29.06], [1.54, 14.54, 28.44], [1.54, 17.84, 27.12], [0.0, 14.52, 27.11], [0.0, 12.46, 27.17], [0.0, 16.59, 27.19], [1.54, 14.35, 26.02], [1.54, 11.19, 44.51], [1.54, 7.83, 43.15], [0.0, 11.19, 43.38], [0.0, 9.08, 43.35], [0.0, 6.58, 43.35], [1.54, 11.18, 41.99], [1.54, 7.84, 41.24], [1.54, 11.19, 40.02], [0.0, 7.84, 39.95], [0.0, 5.81, 39.99], [0.0, 9.86, 39.99], [1.54, 7.83, 38.71], [1.54, 11.19, 38.02], [1.54, 7.83, 36.75], [0.0, 11.19, 36.75], [0.0, 9.16, 36.76], [0.0, 6.51, 36.75], [1.54, 11.19, 35.49], [1.54, 7.84, 34.79], [1.54, 11.19, 33.53], [0.0, 7.83, 33.53], [0.0, 5.8, 33.53], [0.0, 9.87, 33.52], [1.54, 7.83, 32.26], [1.54, 11.19, 31.57], [1.54, 7.85, 30.34], [0.0, 11.2, 30.32], [0.0, 9.16, 30.34], [0.0, 6.54, 30.26], [1.54, 11.13, 29.05], [1.54, 7.98, 28.39], [1.54, 11.27, 27.12], [0.0, 7.93, 27.21], [0.0, 5.96, 27.11], [0.0, 9.94, 26.99], [1.54, 8.06, 25.88], [1.54, 4.48, 44.51], [1.54, 1.13, 43.15], [0.0, 4.48, 43.38], [0.0, 2.37, 43.35], [0.0, 20.0, 43.35], [1.54, 4.48, 41.99], [1.54, 1.13, 41.24], [1.54, 4.48, 40.02], [0.0, 1.13, 39.95], [0.0, 19.22, 39.99], [0.0, 3.15, 39.99], [1.54, 1.12, 38.71], [1.54, 4.48, 38.02], [1.54, 1.13, 36.75], [0.0, 4.48, 36.75], [0.0, 2.45, 36.76], [0.0, 19.93, 36.75], [1.54, 4.48, 35.49], [1.54, 1.13, 34.79], [1.54, 4.48, 33.53], [0.0, 1.13, 33.53], [0.0, 19.22, 33.53], [0.0, 3.16, 33.52], [1.54, 1.12, 32.26], [1.54, 4.48, 31.57], [1.54, 1.14, 30.25], [0.0, 4.5, 30.18], [0.0, 2.42, 30.19], [0.0, 19.97, 30.21], [1.54, 4.48, 28.92], [1.54, 1.2, 28.05], [1.54, 4.69, 26.59], [0.0, 1.23, 26.9], [0.0, 19.22, 27.07], [0.0, 3.24, 26.74], [3.07, 0.59, 25.03]], "largest_force_eV_per_A": 0.079}, "notes_on_the_results": {"warnings": ["Alone, the slab of SiC has states deep in its gap, as a face that isn't fully reconstructed does. Its bare levels, the dipole and the work may therefore be far from a real surface's, and so may the line-up where the crystals hardly bond.", "The joined cell has next to no gap in r²SCAN, so the offsets depend on how the states there are filled.", "The joined cell has rearranged, moving an atom of F in MgF₂ by 1.8 Å, and another search could end elsewhere.", "The crystals have begun to react or mix, and the values include that. These atoms have lost at least half of their shortest bonds to their own crystal, and are bonded to the other: 1 F of MgF₂ (from Mg to Si)."]}, "run_times": ["structure search with the learned potential PET-MAD and D3 (220 atoms): 491 s on 16 vCPUs (AMD EPYC).", "r²SCAN+rVV10 potentials and edges of a bulk crystal in our DFT code, 2 runs (6 to 8 atoms): 3 to 9 s each on 16 vCPUs (AMD EPYC).", "HSE06 band edges of a bulk crystal in our DFT code, 2 runs (6 to 8 atoms): 5 to 6 s each on 16 vCPUs (AMD EPYC, Intel Xeon).", "r²SCAN+rVV10 relaxation of a slab in our DFT code, 3 runs (108 to 220 atoms): 99 to 2,575 s each on 16 vCPUs (AMD EPYC).", "r²SCAN+rVV10 single point of a slab in our DFT code, 3 runs (108 to 220 atoms): 48 to 343 s each on 16 vCPUs (AMD EPYC)."]}